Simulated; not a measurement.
{"formula": "CaCdSi2O6", "space_group": "P-1", "property": "band gap", "method": {"name": "HSE06, without phonons or spin–orbit coupling, but for the values that name the coupling", "program": "dft", "known_error": "In our tests on crystals other than halides to which it gave 4 to 6 eV, HSE06 missed 14 measured band gaps by 0.4 eV on average, nearly always too narrow, and 28 edges of absorption by as much, either way."}, "notes": ["Coordinates of k are in the reciprocal axes of the conventional cell."], "values": {"band_gap_eV": 5.32, "gap_type": "indirect", "valence_top_at": "zone-boundary point k = (0.5, 0, 0)", "conduction_bottom_at": "Γ", "least_direct_gap_eV": 5.43, "least_direct_gap_at": "Γ", "band_gap_with_spin_orbit_eV": 5.31}, "structure": {"cell": {"a": 7.306, "b": 7.881, "c": 7.858, "alpha": 79.7, "beta": 76.03, "gamma": 62.62}, "sites": [["Ca", "1a", 0, 0, 0], ["Ca", "2i", 0.0578, 0.2599, 0.2976], ["Cd", "1d", 0.5, 0, 0], ["Cd", "2i", 0.45, 0.7489, 0.6933], ["Si", "2i", 0.1811, 0.2371, 0.6836], ["Si", "2i", 0.2512, 0.7661, 0.3171], ["Si", "2i", 0.3011, 0.4569, 0.8971], ["O", "2i", 0.0647, 0.7161, 0.2955], ["O", "2i", 0.1719, 0.4145, 0.7742], ["O", "2i", 0.1824, 0.6859, 0.9036], ["O", "2i", 0.2267, 0.9605, 0.1936], ["O", "2i", 0.2328, 0.7784, 0.5213], ["O", "2i", 0.2736, 0.2409, 0.4777], ["O", "2i", 0.2907, 0.0404, 0.8022], ["O", "2i", 0.3257, 0.3141, 0.073], ["O", "2i", 0.4678, 0.5862, 0.2317]], "relaxed_in": "r²SCAN", "starting_structure": "a guess, made by putting other elements into another crystal's structure, and relaxing or resizing it with learned potentials"}, "ground_state": {"method": "r²SCAN", "program": "dft", "energy_above_hull_meV_per_atom": 0, "band_gap_eV": 4.2, "magnetic_order": "none"}, "notes_on_the_results": {"notes": ["The gap with spin–orbit coupling is HSE06's, less the 0.01 eV that the coupling takes from the gap in r²SCAN on this structure."]}, "run_times": {"this_property": ["HSE06 single point with band energies (30 atoms, 18 k-points, bands at 6 k-points): 36 s on 16 vCPUs (Intel Xeon).", "r²SCAN+SOC single point with band energies (30 atoms, 36 k-points, with a search for the band edges over many further k-points): 45 s on 16 vCPUs (Intel Xeon).", "Together these used 22 vCPU-minutes.", "Of these, the runs added for a study of the band edges with spin–orbit coupling (methods run: r²SCAN+SOC) used 12 vCPU-minutes.", "A calculation may also rest on runs that weren't added for it."]}}